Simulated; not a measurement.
{"material": "Pnma TiSi(001) on F-43m InSb(110)", "family": "metals on semiconductors and insulators", "design": {"substrate": "InSb", "film": "TiSi", "fit": 1}, "method": "One abrupt interface between two stoichiometric slabs in vacuum, at 0 K, with the film strained to the substrate. Indices are on the axes of each space group's standard setting. Each crystal was relaxed beforehand in r²SCAN+rVV10 in VASP. The learned potential PET-MAD ranked its faces and endings, and with D3 chose the arrangement, and but for magnetic metals and some other magnets set the film's thinning and inner displacements and each slab's far face, which DFT holds as they are. r²SCAN+rVV10 in our DFT code (PAW, 480 eV, dipole correction) relaxed up to 6 Å on each side of the interface, and the same atoms of each slab alone, for up to three pairs of endings. The values are those of the pair with the highest work of separation less the cost of its two cuts, which is the potential's less what the bare slabs gain in DFT. Band edges are those of the unstrained bulk crystals in HSE06, plus any spin–orbit shift from r²SCAN in VASP, lined up by the atoms' potentials in each slab's middle, and followed to the interface along any field there.", "check_against_measurements": {"summary": "The barriers were compared with published measurements on 249 pairs, whatever face was measured and with a pair's two barriers related by its measured gap, and were 0.45 eV off for electrons and 0.53 for holes (root mean square), with the largest misses on wide gaps. Their differences between two substrates under one metal beat predicting none, though for electrons only narrowly without the gaps of over 5 eV, but those between two metals on one substrate didn't: they were 0.44 eV off against 0.38, though 70% of those measured at 0.2 eV or more had the right sign. The works were compared with those of 62 pairs, mostly from liquid drops on ceramics or glass and then raised by 28% (the median by which the solid metals' calculated surface energies exceed their liquids' measured surface tensions), and were 0.76 J/m² too high on average, most of all on nitrides, SiC and diamond, and their differences were worse than predicting none (1.04 against 0.54 J/m²). The dipole is unchecked. Where two metals' barriers were calculated to differ by 0.65 eV or more, the measured difference was typically a third of that, so a ranking of metals is the calculation's, and may not hold in real contacts. The 25 electron barriers that were calculated at 0.6 eV or less, with 1.5 eV or more for holes, were 0.5 eV too low on average. About a fifth of the library was added after this comparison: most of its magnets, ordered alloys and semimetals, every crystal of over 24 atoms, and those with Pr, Nd or a noble gas. Eleven electron barriers with those metals, seven of them Cr's, were then 0.77 eV off, or 0.43 without Cr on BN, which was 2.2 eV too low. Three more were stopped unfinished.", "properties": {"electron barrier": {"bar": "missed, with an error in a change of substrate of 0.63 eV, against a bar of 0.40 and 1.31 for predicting no change", "least_change_taken_as_resolved": "0.65 eV"}, "hole barrier": {"bar": "missed, with an error in a change of substrate of 0.80 eV, against a bar of 0.40 and 1.71 for predicting no change", "least_change_taken_as_resolved": "0.8 eV"}}, "failed": {"a barrier's change between two metals on one substrate": "an error of 0.44 eV, against a bar of 0.40 and 0.38 for predicting no change", "work of separation": "an error in a change of 1.04 J/m², against a bar of 0.45 and 0.54 for predicting no change"}}, "known_limit": "Against measurements of liquid metals on crystals with a gap, this method's works of separation did worse than predicting no change. They are those of ideal, clean faces, and can be many times the measured ones, above all on diamond, SiC and nitrides. Our DFT code often warns that a k-mesh, which is shifted off Γ, lacks the crystal's symmetry. For 107 bulk crystals with that warning, the HSE06 gaps were within 0.1 eV of VASP's. Its effect on the slabs is untested.", "warnings": ["Nothing tests how far the two crystals would react in time, or whether this interface could be grown. Other faces, endings or oxygen contents can give very different values."], "caution": "Some of these results are doubtful; see the notes after them.", "substrate": {"formula": "InSb", "space_group": "F-43m", "lattice_lengths_A": [6.528, 6.528, 6.528], "face": "(110)", "cells_in_the_ending": 1, "outer_planes_before_relaxing": "InSb, InSb at 2.3 Å", "on_the_relaxed_bare_face": "each element's outermost atom lies at a depth of 0.0 Å for Sb and 0.8 Å for In", "hse06_gap_eV": 0.09, "r2scan_rvv10_gap_without_spin_orbit_coupling_eV": 0.09, "spin_orbit_coupling_included": true, "bare_ionisation_energy_eV": 4.59, "bare_electron_affinity_eV": 4.5}, "film": {"formula": "TiSi", "space_group": "Pnma", "lattice_lengths_A": [6.5, 3.627, 4.988], "face": "(001)", "cells_in_the_ending": 1, "outer_planes_before_relaxing": "TiSi, TiSi at 1.2 Å, TiSi at 2.5 Å", "on_the_relaxed_bare_face": "each element's outermost atom lies at a depth of 0.0 Å for Si and 0.1 Å for Ti", "note": "The lattice lengths are the unstrained crystal's, and the bare levels the strained film's.", "bare_work_function_eV": 3.99}, "fit": "5 cells of TiSi(001) on 4 of InSb(110), with [100] along [001], in 120.5 Å² and 180 atoms; the film is strained by +1.8% and +0.4% in the plane and −0.4% along its normal", "values": {"electron_barrier_eV": -0.29, "hole_barrier_eV": 0.38, "work_of_separation_J_per_m2": 1.45, "shortest_distance_across_A": 2.69, "interface_dipole_eV": -0.22}, "standard_errors": {"electron_barrier_eV": 0.29, "hole_barrier_eV": 0.29, "interface_dipole_eV": 0.29}, "definitions": {"electron_barrier_eV": "The substrate's conduction edge less the Fermi level.", "hole_barrier_eV": "The Fermi level less the substrate's valence edge.", "work_of_separation_J_per_m2": "The energy to part the interface into two relaxed slabs, with the film still strained.", "shortest_distance_across_A": "The shortest distance between an atom of the substrate and one of the film.", "interface_dipole_eV": "How far joining raises the film's levels against the substrate's, from where a common vacuum level puts them.", "standard_errors": "Rough allowances for tied endings, a field in a slab, charge in r²SCAN's bands or a semimetal's gap on the k-mesh. They aren't statistical, and leave out the method's own error."}, "search": ["the learned potential PET-MAD, with D3's dispersion, relaxed 32 placings, and has a work of separation of 1.54 J/m² for this one", "InSb ends, before relaxing and in one cell of its face, in InSb, InSb at 2.3 Å", "TiSi ends, before relaxing and in one cell of its face, in TiSi, TiSi at 1.2 Å, TiSi at 2.5 Å"], "other_endings": [], "bonding": "shortest distance across 2.69 Å (Ti–Sb, the film's atom first); contacts within 1.17 times their covalent radii and 0.7 Å of both atoms' shortest: Ti–Sb 6.6 per nm² at 2.69–3.01 Å, Si–Sb 3.3 per nm² at 2.72–2.77 Å, Si–In 1.7 per nm² at 2.72–2.95 Å, Ti–In 6.6 per nm² at 2.79–3.23 Å", "structure": {"cell_A": [[0.0, 6.528, 0.0], [-18.463, 0.0, 0.0], [0.0, 0.0, 48.0]], "symbols": "In Sb In Sb In Sb In Sb In Sb In Sb In Sb In Sb In Sb In Sb In Sb In Sb In Sb In Sb In Sb In Sb In Sb In Sb In Sb In Sb In Sb In Sb In Sb In Sb In Sb In Sb In Sb In Sb In Sb In Sb In Sb In Sb In Sb In Sb In Sb In Sb In Sb In Sb In Sb In Sb Ti Si Si Ti Ti Si Si Ti Ti Si Si Ti Ti Si Si Ti Ti Si Si Ti Ti Si Si Ti Ti Si Si Ti Ti Si Si Ti Ti Si Si Ti Ti Si Si Ti Ti Si Si Ti Ti Si Si Ti Ti Si Si Ti Ti Si Si Ti Ti Si Si Ti Ti Si Si Ti Ti Si Si Ti Ti Si Si Ti Ti Si Si Ti Ti Si Si Ti Ti Si Si Ti Ti Si Si Ti Ti Si Si Ti Ti Si Si Ti Ti Si Si Ti", "substrate_atoms": 80, "positions_from_the_learned_potential_A": [[-11.54, 3.73, 7.87], [-13.85, 5.1, 7.05], [-13.84, 6.47, 9.55], [-11.53, 1.58, 9.65], [-11.54, 3.26, 11.92], [-13.85, 4.9, 11.92], [-13.85, 0.0, 14.23], [-11.54, 1.63, 14.23], [-11.54, 3.26, 16.54], [-13.85, 4.9, 16.54], [-13.85, 0.0, 18.84], [-11.54, 1.63, 18.84], [-11.54, 3.26, 21.15], [-13.85, 4.9, 21.15], [-13.85, 0.0, 23.46], [-11.54, 1.63, 23.46], [-11.5, 3.28, 25.69], [-13.78, 4.92, 25.77], [-13.43, 5.72, 28.45], [-11.18, 1.63, 27.96], [-6.93, 3.73, 7.87], [-9.23, 5.1, 7.05], [-9.22, 6.47, 9.55], [-6.92, 1.58, 9.65], [-6.92, 3.26, 11.92], [-9.23, 4.9, 11.92], [-9.23, 0.0, 14.23], [-6.92, 1.63, 14.23], [-6.92, 3.26, 16.54], [-9.23, 4.9, 16.54], [-9.23, 0.0, 18.84], [-6.92, 1.63, 18.84], [-6.92, 3.26, 21.15], [-9.23, 4.9, 21.15], [-9.23, 0.0, 23.46], [-6.92, 1.63, 23.46], [-6.96, 3.28, 25.69], [-9.23, 4.91, 25.75], [-9.22, 5.66, 28.44], [-7.27, 1.63, 27.96], [-2.31, 3.73, 7.87], [-4.62, 5.1, 7.05], [-4.61, 6.47, 9.55], [-2.3, 1.58, 9.65], [-2.31, 3.26, 11.92], [-4.62, 4.9, 11.92], [-4.62, 0.0, 14.23], [-2.31, 1.63, 14.23], [-2.31, 3.26, 16.54], [-4.62, 4.9, 16.54], [-4.62, 0.0, 18.84], [-2.31, 1.63, 18.84], [-2.31, 3.26, 21.15], [-4.62, 4.9, 21.15], [-4.62, 0.0, 23.46], [-2.31, 1.63, 23.46], [-2.38, 3.3, 25.73], [-4.68, 4.92, 25.78], [-5.04, 5.71, 28.46], [-3.29, 1.68, 27.93], [-16.16, 3.73, 7.87], [-18.46, 5.1, 7.05], [-18.46, 6.47, 9.55], [-16.15, 1.58, 9.65], [-16.15, 3.26, 11.92], [0.0, 4.9, 11.92], [0.0, 0.0, 14.23], [-16.15, 1.63, 14.23], [-16.15, 3.26, 16.54], [0.0, 4.9, 16.54], [0.0, 0.0, 18.84], [-16.15, 1.63, 18.84], [-16.15, 3.26, 21.15], [0.0, 4.9, 21.15], [0.0, 0.0, 23.46], [-16.15, 1.63, 23.46], [-16.09, 3.29, 25.75], [-0.0, 4.89, 25.93], [-0.24, 6.24, 28.51], [-15.2, 1.66, 27.94], [-1.84, 5.03, 40.86], [-3.69, 0.18, 40.95], [-3.69, 3.37, 40.04], [-1.84, 1.53, 39.82], [-3.69, 5.75, 38.52], [-1.84, 3.93, 38.49], [-1.84, 0.69, 37.42], [-3.68, 2.5, 37.38], [-1.84, 4.82, 36.09], [-3.69, 0.12, 36.01], [-3.69, 3.39, 34.96], [-1.84, 1.59, 34.93], [-3.68, 5.76, 33.62], [-1.84, 3.96, 33.56], [-1.83, 0.7, 32.57], [-3.67, 2.52, 32.4], [-1.81, 4.82, 31.17], [-3.62, 0.12, 31.09], [-3.6, 3.5, 29.94], [-1.71, 1.68, 30.11], [-5.53, 5.03, 40.86], [-7.38, 0.18, 40.95], [-7.38, 3.37, 40.04], [-5.53, 1.53, 39.82], [-7.38, 5.75, 38.52], [-5.53, 3.93, 38.49], [-5.53, 0.69, 37.42], [-7.38, 2.5, 37.38], [-5.53, 4.82, 36.09], [-7.38, 0.12, 36.01], [-7.38, 3.39, 34.96], [-5.53, 1.58, 34.9], [-7.38, 5.77, 33.61], [-5.53, 3.96, 33.52], [-5.52, 0.68, 32.51], [-7.37, 2.51, 32.38], [-5.48, 4.8, 31.1], [-7.35, 0.1, 31.06], [-7.34, 3.5, 29.91], [-5.45, 1.66, 30.04], [-9.23, 5.03, 40.86], [-11.07, 0.18, 40.95], [-11.07, 3.37, 40.04], [-9.23, 1.53, 39.82], [-11.07, 5.75, 38.52], [-9.22, 3.93, 38.49], [-9.22, 0.69, 37.42], [-11.07, 2.5, 37.38], [-9.22, 4.82, 36.09], [-11.07, 0.12, 36.01], [-11.07, 3.39, 34.96], [-9.22, 1.57, 34.89], [-11.08, 5.77, 33.61], [-9.23, 3.95, 33.52], [-9.23, 0.68, 32.49], [-11.08, 2.51, 32.38], [-9.23, 4.79, 31.1], [-11.1, 0.1, 31.06], [-11.11, 3.5, 29.91], [-9.23, 1.66, 30.02], [-12.92, 5.03, 40.86], [-14.76, 0.18, 40.95], [-14.76, 3.37, 40.04], [-12.92, 1.53, 39.82], [-14.76, 5.75, 38.52], [-12.92, 3.93, 38.49], [-12.92, 0.69, 37.42], [-14.76, 2.5, 37.38], [-12.92, 4.82, 36.09], [-14.76, 0.12, 36.01], [-14.76, 3.39, 34.96], [-12.92, 1.58, 34.9], [-14.76, 5.76, 33.62], [-12.92, 3.95, 33.52], [-12.94, 0.68, 32.5], [-14.78, 2.52, 32.4], [-12.97, 4.81, 31.1], [-14.84, 0.12, 31.08], [-14.85, 3.49, 29.93], [-13.0, 1.66, 30.04], [-16.61, 5.03, 40.86], [-18.46, 0.18, 40.95], [-18.46, 3.37, 40.04], [-16.61, 1.53, 39.82], [-18.46, 5.75, 38.52], [-16.61, 3.93, 38.49], [-16.61, 0.69, 37.42], [-18.45, 2.5, 37.38], [-16.61, 4.82, 36.09], [-18.46, 0.12, 36.01], [-18.46, 3.39, 34.96], [-16.61, 1.59, 34.93], [-18.46, 5.76, 33.66], [-16.61, 3.96, 33.56], [-16.61, 0.7, 32.58], [-18.45, 2.53, 32.43], [-16.64, 4.8, 31.18], [-18.44, 0.1, 31.17], [-0.01, 3.54, 29.93], [-16.76, 1.71, 30.12]], "relaxed_positions_A": [[-11.54, 3.73, 7.87], [-13.85, 5.1, 7.05], [-13.84, 6.47, 9.55], [-11.53, 1.58, 9.65], [-11.54, 3.26, 11.92], [-13.85, 4.9, 11.92], [-13.85, 0.0, 14.23], [-11.54, 1.63, 14.23], [-11.54, 3.26, 16.54], [-13.85, 4.9, 16.54], [-13.85, 0.0, 18.84], [-11.54, 1.63, 18.84], [-11.54, 3.26, 21.15], [-13.85, 4.9, 21.15], [-13.85, 0.0, 23.46], [-11.54, 1.63, 23.46], [-11.49, 3.26, 25.69], [-13.77, 4.89, 25.75], [-13.31, 5.69, 28.42], [-11.18, 1.61, 27.95], [-6.93, 3.73, 7.87], [-9.23, 5.1, 7.05], [-9.22, 6.47, 9.55], [-6.92, 1.58, 9.65], [-6.92, 3.26, 11.92], [-9.23, 4.9, 11.92], [-9.23, 0.0, 14.23], [-6.92, 1.63, 14.23], [-6.92, 3.26, 16.54], [-9.23, 4.9, 16.54], [-9.23, 0.0, 18.84], [-6.92, 1.63, 18.84], [-6.92, 3.26, 21.15], [-9.23, 4.9, 21.15], [-9.23, 0.0, 23.46], [-6.92, 1.63, 23.46], [-6.95, 3.26, 25.69], [-9.22, 4.9, 25.73], [-9.24, 5.65, 28.44], [-7.28, 1.61, 27.95], [-2.31, 3.73, 7.87], [-4.62, 5.1, 7.05], [-4.61, 6.47, 9.55], [-2.3, 1.58, 9.65], [-2.31, 3.26, 11.92], [-4.62, 4.9, 11.92], [-4.62, 0.0, 14.23], [-2.31, 1.63, 14.23], [-2.31, 3.26, 16.54], [-4.62, 4.9, 16.54], [-4.62, 0.0, 18.84], [-2.31, 1.63, 18.84], [-2.31, 3.26, 21.15], [-4.62, 4.9, 21.15], [-4.62, 0.0, 23.46], [-2.31, 1.63, 23.46], [-2.34, 3.29, 25.77], [-4.67, 4.91, 25.76], [-5.17, 5.68, 28.43], [-3.34, 1.68, 27.94], [-16.16, 3.73, 7.87], [-18.46, 5.1, 7.05], [-18.46, 6.47, 9.55], [-16.15, 1.58, 9.65], [-16.15, 3.26, 11.92], [0.0, 4.9, 11.92], [0.0, 0.0, 14.23], [-16.15, 1.63, 14.23], [-16.15, 3.26, 16.54], [0.0, 4.9, 16.54], [0.0, 0.0, 18.84], [-16.15, 1.63, 18.84], [-16.15, 3.26, 21.15], [0.0, 4.9, 21.15], [0.0, 0.0, 23.46], [-16.15, 1.63, 23.46], [-16.08, 3.26, 25.81], [0.02, 4.9, 25.94], [-0.46, 6.13, 28.54], [-15.18, 1.58, 27.96], [-1.84, 5.07, 40.9], [-3.68, 0.22, 40.99], [-3.68, 3.41, 40.08], [-1.84, 1.57, 39.86], [-3.68, 5.79, 38.56], [-1.84, 3.97, 38.53], [-1.84, 0.73, 37.46], [-3.68, 2.54, 37.42], [-1.84, 4.86, 36.13], [-3.68, 0.16, 36.05], [-3.68, 3.43, 35.0], [-1.84, 1.62, 34.96], [-3.68, 5.81, 33.65], [-1.84, 3.99, 33.57], [-1.83, 0.72, 32.58], [-3.66, 2.55, 32.43], [-1.8, 4.85, 31.19], [-3.61, 0.16, 31.08], [-3.62, 3.51, 29.93], [-1.72, 1.71, 30.12], [-5.53, 5.07, 40.9], [-7.38, 0.22, 40.99], [-7.38, 3.41, 40.08], [-5.53, 1.57, 39.86], [-7.38, 5.79, 38.56], [-5.53, 3.97, 38.53], [-5.53, 0.73, 37.46], [-7.37, 2.54, 37.42], [-5.53, 4.86, 36.13], [-7.37, 0.16, 36.05], [-7.37, 3.43, 35.0], [-5.53, 1.6, 34.93], [-7.37, 5.82, 33.64], [-5.52, 3.99, 33.54], [-5.51, 0.72, 32.52], [-7.37, 2.55, 32.41], [-5.47, 4.86, 31.12], [-7.35, 0.15, 31.05], [-7.34, 3.51, 29.93], [-5.44, 1.68, 30.04], [-9.22, 5.07, 40.9], [-11.07, 0.22, 40.99], [-11.07, 3.41, 40.08], [-9.22, 1.57, 39.86], [-11.07, 5.79, 38.56], [-9.22, 3.97, 38.53], [-9.22, 0.73, 37.46], [-11.07, 2.54, 37.42], [-9.22, 4.86, 36.13], [-11.07, 0.16, 36.05], [-11.07, 3.43, 35.0], [-9.22, 1.6, 34.92], [-11.07, 5.82, 33.64], [-9.22, 4.0, 33.53], [-9.22, 0.71, 32.5], [-11.07, 2.55, 32.42], [-9.22, 4.85, 31.12], [-11.1, 0.15, 31.05], [-11.11, 3.51, 29.93], [-9.22, 1.68, 30.03], [-12.92, 5.07, 40.9], [-14.76, 0.22, 40.99], [-14.76, 3.41, 40.08], [-12.91, 1.57, 39.86], [-14.76, 5.79, 38.56], [-12.91, 3.97, 38.53], [-12.91, 0.73, 37.46], [-14.76, 2.54, 37.42], [-12.91, 4.86, 36.13], [-14.76, 0.16, 36.05], [-14.76, 3.43, 35.0], [-12.91, 1.6, 34.93], [-14.76, 5.81, 33.65], [-12.92, 4.0, 33.54], [-12.94, 0.72, 32.51], [-14.78, 2.56, 32.43], [-12.98, 4.86, 31.11], [-14.85, 0.16, 31.07], [-14.84, 3.51, 29.93], [-13.01, 1.68, 30.04], [-16.61, 5.07, 40.9], [-18.45, 0.22, 40.99], [-18.45, 3.41, 40.08], [-16.61, 1.57, 39.86], [-18.45, 5.79, 38.56], [-16.61, 3.97, 38.53], [-16.61, 0.73, 37.46], [-18.45, 2.54, 37.42], [-16.61, 4.86, 36.13], [-18.45, 0.16, 36.05], [-18.45, 3.43, 35.0], [-16.6, 1.62, 34.97], [-18.45, 5.8, 33.67], [-16.6, 3.99, 33.59], [-16.6, 0.73, 32.6], [-18.44, 2.55, 32.45], [-16.64, 4.83, 31.22], [-18.42, 0.15, 31.16], [-0.01, 3.56, 29.93], [-16.75, 1.76, 30.13]], "largest_force_eV_per_A": 0.047}, "notes_on_the_results": {"warnings": ["r²SCAN inverts InSb's bands, at least with spin–orbit coupling, so its shifts are those of its p and s levels at Γ, which were told apart once beforehand. Its edges are less sure for that.", "The Fermi level has reached r²SCAN's own conduction band, whose carriers hold it back, so the barriers are less sure. The edges are read just behind the relaxed atoms.", "A negative barrier's size isn't reliable, since the edges were corrected after the charge had settled, and the k-mesh misses the band's extremum. It means that there is little or no barrier, and that the other is about the gap."]}, "run_times": ["structure search with the learned potential PET-MAD and D3 (180 atoms): 260 s on 16 vCPUs (Intel Xeon).", "r²SCAN+rVV10 potentials and edges of a bulk crystal in our DFT code (2 atoms): 5 s on 16 vCPUs (AMD EPYC).", "HSE06 band edges of a bulk crystal in our DFT code (2 atoms): 6 s on 16 vCPUs (AMD EPYC).", "r²SCAN+rVV10 relaxation of a slab in our DFT code, 3 runs (80 to 180 atoms): 174 to 1,792 s each on 16 vCPUs (Intel Xeon).", "r²SCAN+rVV10 single point of a slab in our DFT code (180 atoms): 264 s on 60 vCPUs (Intel Xeon).", "r²SCAN+rVV10 single point of a slab in our DFT code, 2 runs (80 to 100 atoms): 53 to 167 s each on 16 vCPUs (Intel Xeon)."]}